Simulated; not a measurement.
{"formula": "La3As5O12", "space_group": "I-43m", "property": "dielectric response", "method": {"name": "r²SCAN perturbation theory, at 0 K", "program": "dft", "known_error": "In our tests against measurements, in r²SCAN, electronic permittivities of main-group and closed-shell compounds were typically 4% too high (65 crystals)."}, "notes": ["The indices and the reflectance, at normal incidence, hold well below the gap and above the vibrations, and the polarisability is by Clausius and Mossotti's relation.", "Tensors have x along a and y in the plane of a and b, and a Born tensor is that of the atom at its site's listed position, with a row for each direction of the field. An element's sites are numbered in the structure's order.", "The listed frequencies are harmonic, at Γ and transverse, with each degenerate set given once, and a negative one is imaginary. Stability away from Γ wasn't calculated.", "The remaining notes are on the crystal's structure and ground state.", "The gap in r²SCAN is typically 20 to 30% too narrow, by our tests."], "caution": "The crystal's structure or ground state is in some doubt; see the notes after the results.", "structure": {"cell": {"a": 10.937}, "sites": [["La", "12d", 0.25, 0.5, 0], ["As", "8c", 0.2556, 0.2556, 0.2556], ["As", "12e", 0.2852, 0, 0], ["O", "24g", 0.0883, 0.0883, 0.3854], ["O", "24g", 0.1421, 0.1421, 0.6745]], "relaxed_in": "r²SCAN", "starting_structure": "a guess, made by putting other elements into a known structure and scaling its cell"}, "values": {"static_permittivity": null, "electronic_permittivity": 4.15, "ionic_permittivity": null, "refractive_index": 2.04, "principal_refractive_indices": [2.038, 2.038, 2.038], "birefringence": 0.0, "reflectance_below_the_gap": 0.117, "electronic_polarisability_Å3_per_formula_unit": 40.0, "static_permittivity_tensor": null, "electronic_permittivity_tensor": [[4.15, 0, 0], [0, 4.15, 0], [0, 0, 4.15]], "born_charges_e": [{"site": "La", "mean": 4.19, "tensor": [[5.23, 0, 0], [0, 3.66, 0.15], [0, -0.15, 3.66]]}, {"site": "As1", "mean": 3.02, "tensor": [[3.02, -0.99, -0.99], [-0.99, 3.02, -0.99], [-0.99, -0.99, 3.02]]}, {"site": "As2", "mean": 3.31, "tensor": [[1.99, 0, 0], [0, 3.96, -0.51], [0, -0.51, 3.96]]}, {"site": "O1", "mean": -2.38, "tensor": [[-2.53, -0.04, -0.86], [-0.04, -2.53, -0.86], [-0.64, -0.64, -2.09]]}, {"site": "O2", "mean": -2.37, "tensor": [[-2.56, -1.06, -0.18], [-1.06, -2.56, -0.18], [-1.19, -1.19, -1.99]]}], "infrared_active_frequencies_cm-1": [-87, 92, 101, 136, 167, 194, 205, 233, 252, 317, 347, 402, 414, 542, 617, 665, 749], "permittivity_that_each_adds": null, "other_optical_frequencies_cm-1": [-131, 68, 95, 99, 125, 130, 137, 140, 150, 186, 200, 203, 216, 238, 241, 261, 313, 324, 367, 371, 384, 421, 428, 431, 481, 567, 567, 649, 688, 743, 769], "highest_polar_longitudinal_frequency_cm-1": 762}, "ground_state": {"method": "r²SCAN", "program": "dft", "energy_above_hull_meV_per_atom": 88, "magnetic_order": "none"}, "notes_on_the_results": {"notes": ["The static permittivity is too unsure to count as a result. A vibration at Γ is imaginary, at 131i cm⁻¹, so in r²SCAN the crystal would distort, unless zero-point motion or heat holds it. The ions' response holds only at a minimum. Moving the atoms along the vibration at 131i cm⁻¹ would lower the space group to I-4, R3 or Cm, or further, depending on how its components are combined. From the electrons and the real vibrations alone, the static permittivity would be 12.3. That leaves out a polar vibration that came out imaginary or at zero, so a real crystal's value may be far higher for a field along that vibration's dipole.", "The lowest optical vibration's kinetic energy is 79% As and 15% O, and the highest one's 88% O and 12% As.", "By site, the lowest vibration's kinetic energy is 78% As2 and 14% O2.", "The remaining notes are on the crystal's structure and ground state.", "Another structure of this formula, one built by analogy with a form of Gd₃As₅O₁₂, in space group R3m, lies 14 meV per atom below the crystal."]}, "run_times": {"this_property": ["r²SCAN DFPT Γ-point phonons, permittivity and Born charges with their ground state (40 atoms, 3×3×3 k-mesh, further k-points of its own for the field's response): 67 s on 16 vCPUs (AMD EPYC)."]}}